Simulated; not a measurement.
{"material": "Cmcm ScSi(010) on F-43m BeTe(110)", "family": "metals on semiconductors and insulators", "design": {"substrate": "BeTe", "film": "ScSi", "fit": 1}, "method": "One abrupt interface between two stoichiometric slabs in vacuum, at 0 K, with the film strained to the substrate. Indices are on the axes of each space group's standard setting. Each crystal was relaxed beforehand in r²SCAN+rVV10 in VASP. The learned potential PET-MAD ranked its faces and endings, and with D3 chose the arrangement, and but for magnetic metals and some other magnets set the film's thinning and inner displacements and each slab's far face, which DFT holds as they are. r²SCAN+rVV10 in our DFT code (PAW, 480 eV, dipole correction) relaxed up to 6 Å on each side of the interface, and the same atoms of each slab alone, for up to three pairs of endings. The values are those of the pair with the highest work of separation less the cost of its two cuts, which is the potential's less what the bare slabs gain in DFT. Band edges are those of the unstrained bulk crystals in HSE06, plus any spin–orbit shift from r²SCAN in VASP, lined up by the atoms' potentials in each slab's middle, and followed to the interface along any field there.", "check_against_measurements": {"summary": "The barriers were compared with published measurements on 249 pairs, whatever face was measured and with a pair's two barriers related by its measured gap, and were 0.45 eV off for electrons and 0.53 for holes (root mean square), with the largest misses on wide gaps. Their differences between two substrates under one metal beat predicting none, though for electrons only narrowly without the gaps of over 5 eV, but those between two metals on one substrate didn't: they were 0.44 eV off against 0.38, though 70% of those measured at 0.2 eV or more had the right sign. The works were compared with those of 62 pairs, mostly from liquid drops on ceramics or glass and then raised by 28% (the median by which the solid metals' calculated surface energies exceed their liquids' measured surface tensions), and were 0.76 J/m² too high on average, most of all on nitrides, SiC and diamond, and their differences were worse than predicting none (1.04 against 0.54 J/m²). The dipole is unchecked. Where two metals' barriers were calculated to differ by 0.65 eV or more, the measured difference was typically a third of that, so a ranking of metals is the calculation's, and may not hold in real contacts. The 25 electron barriers that were calculated at 0.6 eV or less, with 1.5 eV or more for holes, were 0.5 eV too low on average. About a fifth of the library was added after this comparison: most of its magnets, ordered alloys and semimetals, every crystal of over 24 atoms, and those with Pr, Nd or a noble gas. Eleven electron barriers with those metals, seven of them Cr's, were then 0.77 eV off, or 0.43 without Cr on BN, which was 2.2 eV too low. Three more were stopped unfinished.", "properties": {"electron barrier": {"bar": "missed, with an error in a change of substrate of 0.63 eV, against a bar of 0.40 and 1.31 for predicting no change", "least_change_taken_as_resolved": "0.65 eV"}, "hole barrier": {"bar": "missed, with an error in a change of substrate of 0.80 eV, against a bar of 0.40 and 1.71 for predicting no change", "least_change_taken_as_resolved": "0.8 eV"}}, "failed": {"a barrier's change between two metals on one substrate": "an error of 0.44 eV, against a bar of 0.40 and 0.38 for predicting no change", "work of separation": "an error in a change of 1.04 J/m², against a bar of 0.45 and 0.54 for predicting no change"}}, "known_limit": "Against measurements of liquid metals on crystals with a gap, this method's works of separation did worse than predicting no change. They are those of ideal, clean faces, and can be many times the measured ones, above all on diamond, SiC and nitrides. Our DFT code often warns that a k-mesh, which is shifted off Γ, lacks the crystal's symmetry. For 107 bulk crystals with that warning, the HSE06 gaps were within 0.1 eV of VASP's. Its effect on the slabs is untested.", "warnings": ["Nothing tests how far the two crystals would react in time, or whether this interface could be grown. Other faces, endings or oxygen contents can give very different values."], "substrate": {"formula": "BeTe", "space_group": "F-43m", "lattice_lengths_A": [5.645, 5.645, 5.645], "face": "(110)", "cells_in_the_ending": 1, "outer_planes_before_relaxing": "BeTe, BeTe at 2.0 Å", "on_the_relaxed_bare_face": "each element's outermost atom lies at a depth of 0.0 Å for Te and 0.6 Å for Be", "hse06_gap_eV": 2.38, "r2scan_rvv10_gap_without_spin_orbit_coupling_eV": 2.3, "spin_orbit_coupling_included": true, "bare_ionisation_energy_eV": 5.42, "bare_electron_affinity_eV": 3.03}, "film": {"formula": "ScSi", "space_group": "Cmcm", "lattice_lengths_A": [3.986, 9.885, 3.663], "face": "(010)", "cells_in_the_ending": 1, "outer_planes_before_relaxing": "Sc, Si at 0.6 Å, Si at 2.2 Å, Sc at 2.8 Å", "on_the_relaxed_bare_face": "each element's outermost atom lies at a depth of 0.0 Å for Sc and 0.4 Å for Si", "note": "The lattice lengths are the unstrained crystal's, and the bare levels the strained film's.", "bare_work_function_eV": 2.71}, "fit": "3 cells of ScSi(010) on 2 of BeTe(110), with [100] along [1-10], in 45.1 Å² and 76 atoms; the film is strained by +2.7% and +0.1% in the plane and −0.2% along its normal", "values": {"electron_barrier_eV": 1.26, "hole_barrier_eV": 1.12, "work_of_separation_J_per_m2": 0.92, "shortest_distance_across_A": 2.55, "interface_dipole_eV": -1.58}, "standard_errors": {}, "definitions": {"electron_barrier_eV": "The substrate's conduction edge less the Fermi level.", "hole_barrier_eV": "The Fermi level less the substrate's valence edge.", "work_of_separation_J_per_m2": "The energy to part the interface into two relaxed slabs, with the film still strained.", "shortest_distance_across_A": "The shortest distance between an atom of the substrate and one of the film.", "interface_dipole_eV": "How far joining raises the film's levels against the substrate's, from where a common vacuum level puts them."}, "search": ["the learned potential PET-MAD, with D3's dispersion, relaxed 32 placings, and has a work of separation of 1.13 J/m² for this one", "BeTe ends, before relaxing and in one cell of its face, in BeTe, BeTe at 2.0 Å", "ScSi ends, before relaxing and in one cell of its face, in Sc, Si at 0.6 Å, Si at 2.2 Å, Sc at 2.8 Å"], "other_endings": [], "bonding": "shortest distance across 2.55 Å (Si–Be, the film's atom first); contacts within 1.17 times their covalent radii and 0.7 Å of both atoms' shortest: Sc–Te 6.7 per nm² at 2.72–3.01 Å, Sc–Be 4.4 per nm² at 2.95 Å", "structure": {"cell_A": [[3.992, 0.0, 0.0], [0.0, 11.29, 0.0], [0.0, 0.0, 46.08]], "symbols": "Be Te Be Te Be Te Be Te Be Te Be Te Be Te Be Te Be Te Be Te Be Te Be Te Be Te Be Te Be Te Be Te Be Te Be Te Be Te Be Te Sc Si Si Sc Sc Si Si Sc Sc Si Si Sc Sc Si Si Sc Sc Si Si Sc Sc Si Si Sc Sc Si Si Sc Sc Si Si Sc Sc Si Si Sc", "substrate_atoms": 40, "positions_from_the_learned_potential_A": [[2.0, 2.41, 7.32], [0.01, 1.3, 6.68], [0.0, 0.01, 8.76], [2.0, 4.24, 8.84], [2.0, 2.81, 10.83], [0.0, 1.4, 10.8], [0.0, 0.0, 12.8], [2.0, 4.23, 12.8], [2.0, 2.82, 14.8], [0.0, 1.41, 14.8], [0.0, 0.0, 16.79], [2.0, 4.23, 16.79], [2.0, 2.82, 18.79], [0.0, 1.41, 18.79], [3.99, 0.01, 20.78], [1.99, 4.26, 20.73], [1.99, 2.76, 22.6], [3.99, 1.4, 22.81], [3.99, 11.26, 24.86], [1.99, 4.28, 24.46], [2.0, 8.06, 7.32], [0.01, 6.95, 6.68], [0.0, 5.66, 8.76], [2.0, 9.88, 8.84], [2.0, 8.46, 10.83], [0.0, 7.04, 10.8], [0.0, 5.64, 12.8], [2.0, 9.88, 12.8], [2.0, 8.47, 14.8], [0.0, 7.06, 14.8], [0.0, 5.64, 16.79], [2.0, 9.88, 16.79], [2.0, 8.47, 18.79], [0.0, 7.06, 18.79], [3.99, 5.67, 20.82], [1.99, 9.89, 20.75], [1.99, 8.46, 22.67], [3.99, 7.09, 22.88], [3.98, 5.64, 25.0], [1.99, 9.87, 24.68], [1.98, 2.48, 39.4], [3.98, 4.36, 38.96], [3.98, 2.48, 37.38], [1.99, 4.36, 36.79], [3.98, 2.47, 34.63], [1.99, 4.36, 34.06], [1.99, 2.48, 32.47], [3.98, 4.36, 31.9], [1.99, 2.46, 29.73], [3.98, 4.35, 29.17], [3.98, 2.44, 27.6], [1.99, 4.33, 27.15], [1.98, 6.24, 39.4], [3.98, 8.12, 38.96], [3.98, 6.24, 37.38], [1.99, 8.12, 36.79], [3.98, 6.24, 34.63], [1.99, 8.12, 34.06], [1.99, 6.24, 32.47], [3.98, 8.12, 31.9], [1.99, 6.25, 29.71], [3.98, 8.13, 29.17], [3.98, 6.24, 27.48], [1.99, 8.16, 27.03], [1.98, 10.0, 39.4], [3.98, 0.59, 38.96], [3.98, 10.0, 37.38], [1.99, 0.59, 36.79], [3.98, 10.0, 34.63], [1.99, 0.59, 34.06], [1.99, 10.0, 32.47], [3.98, 0.59, 31.9], [1.99, 9.99, 29.72], [3.98, 0.6, 29.15], [3.98, 10.03, 27.62], [1.98, 0.58, 26.94]], "relaxed_positions_A": [[2.0, 2.41, 7.32], [0.01, 1.3, 6.68], [0.0, 0.01, 8.76], [2.0, 4.24, 8.84], [2.0, 2.81, 10.83], [0.0, 1.4, 10.8], [0.0, 0.0, 12.8], [2.0, 4.23, 12.8], [2.0, 2.82, 14.8], [0.0, 1.41, 14.8], [0.0, 0.0, 16.79], [2.0, 4.23, 16.79], [2.0, 2.82, 18.79], [0.0, 1.41, 18.79], [3.99, 0.01, 20.79], [1.99, 4.26, 20.74], [1.99, 2.77, 22.63], [3.99, 1.4, 22.82], [3.99, 11.25, 24.88], [1.99, 4.29, 24.5], [2.0, 8.06, 7.32], [0.01, 6.95, 6.68], [0.0, 5.66, 8.76], [2.0, 9.88, 8.84], [2.0, 8.46, 10.83], [0.0, 7.04, 10.8], [0.0, 5.64, 12.8], [2.0, 9.88, 12.8], [2.0, 8.47, 14.8], [0.0, 7.06, 14.8], [0.0, 5.64, 16.79], [2.0, 9.88, 16.79], [2.0, 8.47, 18.79], [0.0, 7.06, 18.79], [3.99, 5.67, 20.83], [1.99, 9.89, 20.74], [1.99, 8.47, 22.68], [3.99, 7.1, 22.89], [3.99, 5.63, 25.03], [1.99, 9.87, 24.69], [1.99, 2.44, 39.48], [3.98, 4.32, 39.03], [3.98, 2.44, 37.46], [1.99, 4.32, 36.87], [3.98, 2.44, 34.71], [1.99, 4.32, 34.13], [1.99, 2.44, 32.54], [3.98, 4.32, 31.97], [1.99, 2.42, 29.79], [3.98, 4.3, 29.25], [3.98, 2.42, 27.62], [1.99, 4.29, 27.21], [1.99, 6.21, 39.48], [3.98, 8.09, 39.03], [3.98, 6.2, 37.46], [1.99, 8.08, 36.87], [3.98, 6.2, 34.71], [1.99, 8.09, 34.13], [1.99, 6.2, 32.54], [3.98, 8.08, 31.97], [1.99, 6.22, 29.75], [3.98, 8.1, 29.22], [3.98, 6.21, 27.51], [1.99, 8.15, 27.08], [1.99, 9.97, 39.48], [3.98, 0.56, 39.03], [3.98, 9.97, 37.46], [1.99, 0.56, 36.87], [3.98, 9.97, 34.71], [1.99, 0.56, 34.13], [1.99, 9.97, 32.54], [3.98, 0.56, 31.97], [1.99, 9.96, 29.78], [3.98, 0.56, 29.19], [3.98, 9.96, 27.64], [1.99, 0.54, 26.98]], "largest_force_eV_per_A": 0.013}, "run_times": ["structure search with the learned potential PET-MAD and D3 (76 atoms): 136 s on 16 vCPUs (AMD EPYC).", "r²SCAN+rVV10 potentials and edges of a bulk crystal in our DFT code (2 atoms): 4 s on 16 vCPUs (AMD EPYC).", "HSE06 band edges of a bulk crystal in our DFT code (2 atoms): 6 s on 16 vCPUs (Intel Xeon).", "r²SCAN+rVV10 relaxation of a slab in our DFT code, 3 runs (36 to 76 atoms): 24 to 143 s each on 16 vCPUs (AMD EPYC).", "r²SCAN+rVV10 single point of a slab in our DFT code, 3 runs (36 to 76 atoms): 16 to 108 s each on 16 vCPUs (AMD EPYC)."]}